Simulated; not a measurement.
{"material": "amorphous As₄₇S₄₁.₃Se₁₁.₇", "family": "chalcogenide glasses", "design": {"Ge": 0, "As": 47, "Sb": 0, "Si": 0, "Ga": 0, "chalcogens": {"S": 78, "Se": 22}}, "nominal_atomic_percent": {"As": 47, "S": 41.34, "Se": 11.66}, "method": "One small cell of this glass, which a learned potential quenched from the melt. r²SCAN-D3 in the DFT code relaxed the atoms without spin, in a cell whose volume the potential had set, and HSE06 was run on the result. A gap lies between a cell's highest filled and lowest empty levels at Γ. The gap without tail states leaves about four orbitals per hundred atoms out of each band. The formation energy is from the elements' crystals, with no correction. The quench is many orders of magnitude faster than any real melt's, and the glass has no hydrogen or pores, so a deposited film may be denser or lighter. This composition may crystallise or unmix when it is really melted. In tests r²SCAN-D3 lowered the potential's resting cells by 20 to 75 meV/atom, so the potential's structures are approximate.", "check_against_measurements": "None of these values has been checked against measurements.", "atoms_in_the_cell": {"As": 38, "S": 33, "Se": 9}, "shows_crystalline_order": false, "formation_energy_ev_per_atom": -0.047, "r2scan_gap_ev": 1.569, "r2scan_gap_without_tail_states_ev": 1.925, "hse06_gap_ev": 2.097, "hse06_gap_without_tail_states_ev": 2.463, "relaxation": {"converged": true, "steps": 18, "energy_change_ev": -1.689, "largest_force_left_ev_per_angstrom": 0.044}, "structure_from_the_learned_potential": {"cubic_cell_side_angstrom": 13.093, "positions_angstrom": {"As": [[4.275, 0.402, 11.353], [11.497, 11.065, 10.707], [10.99, 0.696, 12.147], [11.863, 9.227, 5.57], [11.395, 7.173, 11.733], [4.523, 5.361, 9.479], [11.128, 6.496, 3.37], [7.939, 3.047, 11.638], [9.813, 2.975, 6.981], [8.611, 3.417, 3.239], [5.96, 7.421, 9.851], [6.536, 10.824, 0.245], [2.776, 4.705, 1.484], [6.35, 5.014, 1.634], [10.394, 2.862, 11.08], [9.836, 5.703, 0.135], [2.204, 2.313, 2.042], [0.298, 7.629, 1.382], [4.764, 5.236, 6.915], [9.387, 11.614, 1.487], [12.104, 0.959, 3.102], [6.784, 8.07, 6.55], [2.78, 12.744, 8.211], [2.82, 7.373, 11.744], [2.256, 3.365, 11.565], [10.007, 8.016, 8.326], [2.014, 3.97, 5.853], [7.344, 11.095, 4.354], [3.564, 11.122, 5.512], [0.49, 12.096, 3.681], [10.548, 5.565, 8.652], [6.783, 8.889, 3.22], [0.54, 6.588, 3.683], [8.815, 0.98, 5.865], [12.24, 5.327, 6.758], [1.234, 10.508, 12.644], [6.335, 1.526, 8.675], [7.091, 2.645, 5.128]], "S": [[0.254, 2.87, 3.053], [3.454, 11.746, 10.13], [1.621, 9.444, 1.559], [5.334, 8.212, 4.821], [12.392, 0.184, 5.168], [4.046, 4.066, 12.811], [0.799, 8.39, 4.997], [11.011, 3.784, 13.054], [3.924, 3.125, 6.736], [11.337, 8.371, 2.09], [2.547, 6.359, 9.728], [11.062, 3.933, 5.35], [1.257, 8.876, 11.06], [6.421, 0.29, 10.569], [9.601, 12.254, 11.207], [7.359, 12.65, 1.328], [4.734, 8.558, 11.396], [7.086, 2.864, 1.643], [3.499, 2.113, 10.086], [5.209, 8.62, 8.097], [7.921, 4.194, 6.534], [9.513, 11.154, 3.716], [8.222, 0.434, 7.987], [0.538, 3.724, 7.58], [12.064, 10.521, 12.856], [12.197, 5.762, 10.167], [7.947, 5.595, 3.193], [4.663, 12.51, 6.931], [7.216, 3.47, 9.555], [8.113, 5.327, 11.836], [8.457, 9.68, 0.709], [2.763, 6.081, 6.289], [10.421, 7.473, 5.299]], "Se": [[12.71, 0.081, 10.559], [5.05, 9.883, 1.899], [12.205, 8.887, 7.942], [7.894, 10.229, 6.507], [1.406, 1.588, 12.991], [9.634, 8.418, 10.67], [2.73, 12.888, 4.037], [1.79, 10.813, 7.116], [4.488, 4.813, 3.17]]}}, "structure_relaxed_by_dft": {"cubic_cell_side_angstrom": 13.093, "positions_angstrom": {"As": [[4.237, 0.09, 11.197], [12.153, 11.3, 10.634], [11.459, 0.847, 12.068], [11.516, 9.153, 5.296], [11.41, 7.275, 11.734], [4.788, 5.351, 9.767], [11.058, 6.39, 3.231], [8.266, 2.871, 11.657], [9.53, 2.9, 7.005], [7.856, 3.088, 2.943], [6.392, 7.268, 9.664], [6.317, 11.041, 0.171], [2.313, 4.67, 1.538], [5.896, 5.216, 1.595], [10.736, 3.043, 11.133], [9.864, 5.793, 0.054], [2.458, 2.33, 2.445], [0.256, 7.653, 1.387], [4.745, 5.383, 7.208], [9.242, 11.929, 1.189], [12.038, 1.083, 3.453], [7.044, 7.999, 6.37], [3.035, 12.6, 7.71], [3.422, 7.553, 11.942], [2.082, 2.943, 11.776], [9.824, 7.877, 8.312], [1.939, 4.426, 6.166], [7.534, 11.132, 4.203], [3.122, 10.635, 5.211], [0.056, 12.0, 3.86], [10.592, 5.536, 8.814], [6.945, 8.951, 3.064], [0.478, 6.517, 3.631], [8.626, 0.895, 5.795], [12.132, 5.255, 6.845], [1.588, 10.57, 13.051], [6.401, 1.441, 8.727], [6.728, 2.38, 5.109]], "S": [[0.46, 2.774, 3.461], [3.436, 11.663, 9.73], [1.553, 9.399, 1.901], [5.524, 8.347, 4.734], [12.219, 0.157, 5.49], [3.623, 4.249, 12.826], [0.523, 8.228, 5.058], [11.106, 3.925, 0.117], [3.782, 3.326, 6.858], [11.27, 8.354, 2.066], [2.934, 6.599, 9.988], [10.975, 3.781, 5.527], [1.771, 9.038, 11.396], [6.428, 0.177, 10.584], [10.192, 12.407, 10.92], [7.167, 12.845, 1.327], [5.566, 8.384, 11.387], [6.017, 2.958, 1.59], [3.507, 2.014, 10.261], [5.479, 8.481, 7.936], [7.613, 4.026, 6.389], [9.628, 11.37, 3.322], [7.922, 0.057, 7.766], [0.523, 3.91, 7.9], [12.418, 10.781, 12.876], [12.345, 6.097, 10.11], [7.518, 5.321, 3.199], [4.718, 11.763, 6.368], [7.552, 3.254, 9.536], [8.07, 5.118, 11.955], [8.311, 9.994, 0.365], [2.822, 6.451, 6.775], [10.262, 7.252, 5.129]], "Se": [[0.187, 0.385, 10.547], [5.051, 9.807, 1.816], [11.738, 9.165, 7.738], [8.332, 10.097, 6.209], [1.75, 1.252, 0.419], [9.771, 8.627, 10.576], [2.359, 12.634, 3.986], [1.685, 10.673, 7.164], [3.896, 5.726, 2.975]]}}, "run_times": ["a learned potential's quench at 0.5 K/ps in LAMMPS, 4 melts to a run, 4 runs (399 to 401 atoms): 5,208 to 6,816 s each on 4 vCPUs (AMD EPYC).", "a learned potential's quench of 6 small cells in LAMMPS (80 atoms): 192 s on 4 vCPUs (AMD EPYC).", "r²SCAN-D3 relaxation, 6 runs (80 to 82 atoms): 123 to 288 s each on 16 vCPUs (AMD EPYC, Intel Xeon).", "r²SCAN-D3 single point, 6 runs (80 to 82 atoms): 14 to 22 s each on 16 vCPUs (Intel Xeon).", "HSE06 single point, 6 runs (80 to 82 atoms): 34 to 55 s each on 16 vCPUs (Intel Xeon)."]}